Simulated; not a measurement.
{"series": "Adsorption of light diatomic gases on fluorinated α-Al₂O₃(0001), with 15.3 bridging F per nm²", "what_changes": "the molecule", "about": "These values are gathered from the members' own records, and the series may have further members that aren't given here. A pair of members is compared in the methods that have both. The methods disagree on it if two put it in opposite orders, each by more than any stated margin, and it's otherwise too close to tell if one is within that margin. Signs are counted likewise. A percentage is null where the mean size is within the margin. Agreement between methods doesn't show that they're right.", "quantities": [{"quantity": "adsorption energy, in eV", "methods_and_checks": ["Plane-wave PAW DFT, with one adsorbate in a periodic slab's cell. A learned potential proposed the poses, r²SCAN+rVV10 relaxed the best, and the other functionals took its lowest structure, which they relaxed again on metals and left as it was elsewhere, so another form may be lower in them. Each value is for the lowest structure found in which the adsorbate stays whole, counted from the clean slab and the free adsorbate, and is negative for binding. A member that reacted in every start, or in effect in its lowest structure, is missing. Reactions weren't searched for and no barrier was calculated, so a member with no remark on a lower product may be only metastable too. Members can also differ in their cell, as each one's coverage shows, and unlike surfaces in their slab's thickness and in how fully they're ended."], "members": [{"member": "H2", "note": "0.7 per nm²; no bond to the surface; its class is unchecked against measurements", "r²SCAN+rVV10": -0.04, "rev-vdW-DF2": -0.04, "RPBE-D3": -0.06, "HSE06-D3": -0.06, "ωB97M-V": -0.05}, {"member": "N2", "note": "0.7 per nm²; no bond to the surface; its class is unchecked against measurements", "r²SCAN+rVV10": -0.1, "rev-vdW-DF2": -0.09, "RPBE-D3": -0.11, "HSE06-D3": -0.13, "ωB97M-V": -0.11}, {"member": "CO", "note": "0.7 per nm²; no bond to the surface; its class is unchecked against measurements", "r²SCAN+rVV10": -0.11, "rev-vdW-DF2": -0.1, "RPBE-D3": -0.12, "HSE06-D3": -0.14, "ωB97M-V": -0.11}, {"member": "NO", "note": "0.7 per nm²; no bond to the surface; its class is unchecked against measurements", "r²SCAN+rVV10": -0.12, "rev-vdW-DF2": -0.1, "RPBE-D3": -0.11, "HSE06-D3": -0.12, "ωB97M-V": -0.12}, {"member": "O2", "note": "0.7 per nm²; no bond to the surface; its class is unchecked against measurements", "r²SCAN+rVV10": -0.11, "rev-vdW-DF2": -0.08, "RPBE-D3": -0.09, "HSE06-D3": -0.1, "ωB97M-V": -0.1}], "agreement": {"margin": 0.05, "all methods": {"on_each_member's_sign": {"agree": 4, "disagree": 0, "too_close_to_tell": 1}, "on_each_pair's_order": {"agree": 1, "disagree": 0, "too_close_to_tell": 9}}, "rev-vdW-DF2 against r²SCAN+rVV10": {"on_each_member's_sign": {"agree": 4, "disagree": 0, "too_close_to_tell": 1}, "on_each_pair's_order": {"agree": 2, "disagree": 0, "too_close_to_tell": 8}, "mean_difference": 0.014, "mean_absolute_difference_as_percent_of_the_mean_size": 14.6, "mean_absolute_difference_in_changes_between_members_as_percent_of_their_mean_size": null}, "RPBE-D3 against r²SCAN+rVV10": {"on_each_member's_sign": {"agree": 4, "disagree": 0, "too_close_to_tell": 1}, "on_each_pair's_order": {"agree": 1, "disagree": 0, "too_close_to_tell": 9}, "mean_difference": -0.002, "mean_absolute_difference_as_percent_of_the_mean_size": 14.6, "mean_absolute_difference_in_changes_between_members_as_percent_of_their_mean_size": null}, "HSE06-D3 against r²SCAN+rVV10": {"on_each_member's_sign": {"agree": 4, "disagree": 0, "too_close_to_tell": 1}, "on_each_pair's_order": {"agree": 3, "disagree": 0, "too_close_to_tell": 7}, "mean_difference": -0.014, "mean_absolute_difference_as_percent_of_the_mean_size": 18.7, "mean_absolute_difference_in_changes_between_members_as_percent_of_their_mean_size": null}, "ωB97M-V against r²SCAN+rVV10": {"on_each_member's_sign": {"agree": 4, "disagree": 0, "too_close_to_tell": 1}, "on_each_pair's_order": {"agree": 3, "disagree": 0, "too_close_to_tell": 7}, "mean_difference": -0.002, "mean_absolute_difference_as_percent_of_the_mean_size": 6.2, "mean_absolute_difference_in_changes_between_members_as_percent_of_their_mean_size": null}}}]}